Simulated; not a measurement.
{"formula": "CaYAg3", "space_group": "Cmcm", "property": "plasma frequency and Fermi velocity", "method": {"name": "r²SCAN", "program": "The DFT code and BoltzTraP2 26.3.1", "known_error": "In our tests on 28 metals, its plasma frequencies missed the measured ones by 13% in the median and were mostly too high, most of all in the magnets Fe and FeSn, at 1.7 and 2.6 times the measured."}, "notes": ["The sums over the Fermi surface are at 300 K, without spin–orbit coupling. The plasma frequency is Drude's, unscreened. All electrons are taken to have one mean free path λ, which isn't calculated. Correlations that make electrons heavier are left out."], "caution": "Some of these results are doubtful; see the notes after them.", "structure": {"cell": {"a": 3.634, "b": 27.9, "c": 4.716}, "sites": [["Ca", "4c", 0, 0.2064, 0.25], ["Y", "4c", 0, 0.9277, 0.25], ["Ag", "4c", 0, 0.3283, 0.25], ["Ag", "4c", 0, 0.5225, 0.25], ["Ag", "4c", 0, 0.6182, 0.25]], "relaxed_in": "r²SCAN", "starting_structure": "a guess, made by putting other elements into a known structure and scaling its cell"}, "values": {"plasma_frequency_eV": 4.31, "rms_fermi_velocity_1e5_m_per_s": 5.17, "resistivity_times_mean_free_path_1e-16_ohm_m2": 15.2, "lowest_plasma_frequency_eV": 3.6, "highest_plasma_frequency_eV": 5.0, "resistivity_times_mean_free_path_along_best_axis_1e-16_ohm_m2": 11.6, "resistivity_times_mean_free_path_along_worst_axis_1e-16_ohm_m2": 19.2}, "ground_state": {"method": "r²SCAN", "program": "dft", "energy_above_hull_meV_per_atom": 72, "magnetic_order": "none"}, "notes_on_the_results": {"notes": ["The plasma frequency is 5.00 eV along c, 4.22 along b and 3.60 along a, with a root mean square of 4.31. On their own k-mesh, these sums have 0.63 states per eV and atom at the Fermi level.", "The resistivity times λ is 11.6 × 10⁻¹⁶ Ω m² along c, 17.0 along b and 19.2 along a, with a harmonic mean of 15.2.", "A check of the slopes at some points suggests that the interpolation makes the plasma frequency about 3% too low."]}, "run_times": {"this_property": ["r²SCAN single point with band energies, 23 runs (10 atoms, 336 k-points): from 15 s (bands at 96 k-points) to 32 s (bands at 882 k-points) on 16 vCPUs (AMD EPYC), summing to 9.6 min.", "BoltzTraP2, band interpolation and Boltzmann transport, 5 runs (10 atoms): from 5 s (9 bands, 96 irreducible k-points) to 69 s (11 bands, 2,951 irreducible k-points) on 4 vCPUs (AMD EPYC), summing to 1.7 min.", "BoltzTraP2, band interpolation and Boltzmann transport (10 atoms, 11 bands, 7,935 irreducible k-points): 3.1 min on 32 vCPUs (Intel Xeon).", "Together these used 4.3 vCPU-hours."]}}